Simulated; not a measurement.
{"material": "I4/mmm SrO₂(001) on Pm-3m Ca₃SnO(100)", "family": "junctions of semiconductors and insulators", "design": {"substrate": "Ca3SnO", "film": "SrO2", "fit": 1}, "method": "One abrupt interface between two stoichiometric slabs in vacuum, at 0 K, with the film strained to the substrate. Indices are on the axes of each space group's standard setting. Each crystal was relaxed beforehand in r²SCAN+rVV10 in VASP. The learned potential PET-MAD ranked its faces and endings, and with D3 chose the arrangement, and but for magnetic metals and some other magnets set the film's thinning and inner displacements and each slab's far face, which DFT holds as they are. r²SCAN+rVV10 in our DFT code (PAW, 480 eV, dipole correction) relaxed up to 6 Å on each side of the interface, and the same atoms of each slab alone, for up to three pairs of endings. The values are those of the pair with the highest work of separation less the cost of its two cuts, which is the potential's less what the bare slabs gain in DFT. Band edges are those of the unstrained bulk crystals in HSE06, plus any spin–orbit shift from r²SCAN in VASP, lined up by the atoms' potentials in each slab's middle, and followed to the interface along any field there.", "check_against_measurements": {"summary": "The valence offsets were compared with published measurements on 103 pairs, whatever face was measured, and the conduction offsets on 40, many of them derived from measured gaps. They were 0.91 and 0.93 eV off (root mean square). Half of the valence offsets were within 0.38 eV, but 19 missed by over 1 eV, and the worst by 3.9 eV. Sorted afterwards, those with a face that is said to be made neutral by a partly filled plane, or with a warning of a field, did no better than predicting no change, and those with a gap of over 6 eV were about 1.2 eV off. The work and the dipole are unchecked. About a fifth of the library was added after this comparison: most of its magnets, ordered alloys and semimetals, every crystal of over 24 atoms, and those with Pr, Nd or a noble gas.", "properties": {"valence offset": {"bar": "missed, with a mean error in a change of 0.92 eV, against a bar of 0.35 and 1.76 for predicting no change", "least_change_taken_as_resolved": "0.95 eV"}, "conduction offset": {"bar": "missed, with a mean error in a change of 0.70 eV, against a bar of 0.35 and 1.42 for predicting no change", "least_change_taken_as_resolved": "0.95 eV"}}}, "known_limit": "Our DFT code often warns that a k-mesh, which is shifted off Γ, lacks the crystal's symmetry. For 107 bulk crystals with that warning, the HSE06 gaps were within 0.1 eV of VASP's. Its effect on the slabs is untested.", "warnings": ["Nothing tests how far the two crystals would react in time, or whether this interface could be grown. Other faces, endings or oxygen contents can give very different values."], "caution": "Some of these results are doubtful; see the notes after them.", "substrate": {"formula": "Ca3SnO", "space_group": "Pm-3m", "lattice_lengths_A": [4.809, 4.809, 4.809], "face": "(100)", "cells_in_the_ending": 2, "outer_planes_before_relaxing": "Ca₂O, Ca₂Sn₂ at 2.4 Å", "on_the_relaxed_bare_face": "each element's outermost atom lies at a depth of 0.0 Å for O, 0.0 Å for Ca and 2.1 Å for Sn", "hse06_gap_eV": 0.24, "r2scan_rvv10_gap_without_spin_orbit_coupling_eV": 0.12, "spin_orbit_coupling_included": true, "bare_ionisation_energy_eV": 1.55, "bare_electron_affinity_eV": 1.31}, "film": {"formula": "SrO2", "space_group": "I4/mmm", "lattice_lengths_A": [3.532, 3.532, 6.64], "face": "(001)", "cells_in_the_ending": 1, "outer_planes_before_relaxing": "O, Sr at 0.7 Å, O at 1.5 Å", "on_the_relaxed_bare_face": "each element's outermost atom lies at a depth of 0.0 Å for O and 0.8 Å for Sr", "note": "The lattice lengths are the unstrained crystal's, and the bare levels the strained film's.", "hse06_gap_eV": 4.7, "r2scan_rvv10_gap_without_spin_orbit_coupling_eV": 3.46, "spin_orbit_coupling_included": true, "bare_ionisation_energy_eV": 5.87, "bare_electron_affinity_eV": 1.17}, "fit": "4 cells of SrO₂(001) on 2 of Ca₃SnO(100), with [110] along [001], in 46.2 Å² and 122 atoms; the film is strained by −3.7% and −3.7% in the plane and +2.5% along its normal", "values": {"valence_offset_eV": -4.44, "conduction_offset_eV": 0.03, "work_of_separation_J_per_m2": 0.69, "shortest_distance_across_A": 2.28, "interface_dipole_eV": -0.11, "alignment": "between types I and II, as the two conduction edges are nearly level"}, "standard_errors": {"valence_offset_eV": 0.2, "conduction_offset_eV": 0.2, "interface_dipole_eV": 0.2}, "definitions": {"valence_offset_eV": "The film's valence edge less the substrate's.", "conduction_offset_eV": "The film's conduction edge less the substrate's.", "work_of_separation_J_per_m2": "The energy to part the interface into two relaxed slabs, with the film still strained.", "shortest_distance_across_A": "The shortest distance between an atom of the substrate and one of the film.", "interface_dipole_eV": "How far joining raises the film's levels against the substrate's, from where a common vacuum level puts them.", "standard_errors": "Rough allowances for tied endings, a field in a slab, charge in r²SCAN's bands or a semimetal's gap on the k-mesh. They aren't statistical, and leave out the method's own error."}, "search": ["the learned potential PET-MAD, with D3's dispersion, relaxed 32 placings, and has a work of separation of 0.97 J/m² for this one", "Ca₃SnO(100) is made neutral by a partly filled outer plane, and ends, before relaxing and in 2 cells of its face, in Ca₂O, Ca₂Sn₂ at 2.4 Å", "SrO₂ ends, before relaxing and in one cell of its face, in O, Sr at 0.7 Å, O at 1.5 Å"], "other_endings": [], "bonding": "shortest distance across 2.28 Å (O–Ca, the film's atom first); contacts within 1.17 times their covalent radii and 0.7 Å of both atoms' shortest: O–Ca 4.3 per nm² at 2.28–2.31 Å, Sr–O 2.2 per nm² at 2.58 Å", "structure": {"cell_A": [[0.0, 4.809, 0.0], [-9.618, 0.0, 0.0], [0.0, 0.0, 60.48]], "symbols": "Ca Ca O Ca Sn Ca Sn Ca Ca O Ca Ca O Ca Sn Ca Sn Ca Ca O Ca Ca O Ca Sn Ca Sn Ca Ca O Ca Ca O Ca Sn Ca Sn Ca Ca O Ca Ca O Ca Sn Ca Sn Ca Ca O O Sr O O Sr O O Sr O O Sr O O Sr O O Sr O O Sr O O Sr O O Sr O O Sr O O Sr O O Sr O O Sr O O Sr O O Sr O O Sr O O Sr O O Sr O O Sr O O Sr O O Sr O O Sr O O Sr O O Sr O", "substrate_atoms": 50, "positions_from_the_learned_potential_A": [[-0.24, 2.4, 7.95], [-2.87, 4.8, 7.91], [-2.35, 2.41, 7.9], [-2.69, 2.4, 10.19], [-0.01, 0.0, 10.03], [-6.95, 2.4, 10.13], [-4.83, 4.81, 10.36], [-0.01, 2.41, 12.47], [-2.39, 0.0, 12.59], [-2.39, 2.4, 12.62], [-4.81, 2.41, 12.68], [-7.23, 0.0, 12.55], [-7.23, 2.4, 12.54], [-2.4, 2.4, 14.98], [0.0, 0.0, 14.98], [-7.21, 2.4, 14.98], [-4.81, 0.0, 14.98], [0.0, 2.4, 17.38], [-2.4, 0.0, 17.38], [-2.4, 2.4, 17.38], [-4.81, 2.4, 17.38], [-7.21, 0.0, 17.38], [-7.21, 2.4, 17.38], [-2.4, 2.4, 19.79], [0.0, 0.0, 19.79], [-7.21, 2.4, 19.79], [-4.81, 0.0, 19.79], [0.0, 2.4, 22.19], [-2.4, 0.0, 22.19], [-2.4, 2.4, 22.19], [-4.81, 2.4, 22.19], [-7.21, 0.0, 22.19], [-7.21, 2.4, 22.19], [-2.4, 2.4, 24.59], [0.0, 0.0, 24.59], [-7.21, 2.4, 24.59], [-4.81, 0.0, 24.59], [-9.61, 2.4, 26.92], [-2.43, 0.0, 27.03], [-2.42, 2.4, 27.02], [-4.82, 2.4, 27.13], [-7.19, 4.81, 27.01], [-7.2, 2.4, 26.95], [-2.19, 2.4, 29.45], [-0.03, 4.81, 29.21], [-7.45, 2.4, 29.46], [-4.79, 4.81, 29.5], [-5.02, 2.4, 31.74], [-7.68, 4.8, 31.74], [-7.16, 2.41, 31.71], [-2.52, 2.42, 52.58], [-2.52, 0.01, 51.78], [-2.52, 2.42, 51.07], [-2.53, 0.02, 49.16], [-2.53, 2.43, 48.4], [-2.52, 0.02, 47.66], [-2.52, 2.42, 45.76], [-2.52, 0.02, 45.01], [-2.52, 2.42, 44.26], [-2.52, 0.02, 42.36], [-2.52, 2.43, 41.61], [-2.52, 0.02, 40.85], [-2.52, 2.42, 38.96], [-2.52, 0.02, 38.3], [-2.54, 2.43, 37.45], [-2.53, 0.01, 35.58], [-2.48, 2.42, 34.94], [-2.57, 0.02, 34.05], [-7.33, 2.42, 52.58], [-7.33, 0.01, 51.78], [-7.33, 2.42, 51.07], [-7.33, 0.02, 49.16], [-7.34, 2.43, 48.4], [-7.33, 0.02, 47.66], [-7.33, 2.42, 45.76], [-7.33, 0.02, 45.01], [-7.33, 2.42, 44.26], [-7.33, 0.02, 42.36], [-7.33, 2.43, 41.61], [-7.33, 0.02, 40.85], [-7.33, 2.42, 38.96], [-7.34, 0.02, 38.29], [-7.31, 2.43, 37.43], [-7.35, 0.01, 35.42], [-7.37, 2.42, 34.66], [-7.29, 0.01, 33.92], [-4.92, 0.01, 52.58], [-4.92, 2.42, 51.78], [-4.92, 0.02, 51.07], [-4.93, 2.43, 49.16], [-4.93, 0.02, 48.4], [-4.93, 2.42, 47.66], [-4.93, 0.02, 45.76], [-4.93, 2.43, 45.01], [-4.93, 0.02, 44.26], [-4.93, 2.42, 42.36], [-4.93, 0.02, 41.61], [-4.93, 2.42, 40.85], [-4.93, 0.02, 38.96], [-4.94, 2.43, 38.32], [-4.94, 0.02, 37.45], [-4.96, 2.41, 35.45], [-4.9, 0.01, 35.02], [-4.85, 2.42, 33.96], [-0.12, 0.01, 52.58], [-0.12, 2.42, 51.78], [-0.11, 0.02, 51.07], [-0.12, 2.43, 49.16], [-0.12, 0.02, 48.4], [-0.12, 2.42, 47.66], [-0.12, 0.02, 45.76], [-0.12, 2.43, 45.01], [-0.12, 0.02, 44.26], [-0.12, 2.42, 42.36], [-0.12, 0.02, 41.61], [-0.12, 2.42, 40.85], [-0.12, 0.02, 38.96], [-0.11, 2.43, 38.27], [-0.11, 0.02, 37.45], [-0.07, 2.42, 35.52], [-0.17, 0.01, 34.95], [-0.15, 2.42, 33.99]], "relaxed_positions_A": [[-0.24, 2.4, 7.95], [-2.87, 4.8, 7.91], [-2.35, 2.41, 7.9], [-2.69, 2.4, 10.19], [-0.01, 0.0, 10.03], [-6.95, 2.4, 10.13], [-4.83, 4.81, 10.36], [-0.01, 2.41, 12.47], [-2.39, 0.0, 12.59], [-2.39, 2.4, 12.62], [-4.81, 2.41, 12.68], [-7.23, 0.0, 12.55], [-7.23, 2.4, 12.54], [-2.4, 2.4, 14.98], [0.0, 0.0, 14.98], [-7.21, 2.4, 14.98], [-4.81, 0.0, 14.98], [0.0, 2.4, 17.38], [-2.4, 0.0, 17.38], [-2.4, 2.4, 17.38], [-4.81, 2.4, 17.38], [-7.21, 0.0, 17.38], [-7.21, 2.4, 17.38], [-2.4, 2.4, 19.79], [0.0, 0.0, 19.79], [-7.21, 2.4, 19.79], [-4.81, 0.0, 19.79], [0.0, 2.4, 22.19], [-2.4, 0.0, 22.19], [-2.4, 2.4, 22.19], [-4.81, 2.4, 22.19], [-7.21, 0.0, 22.19], [-7.21, 2.4, 22.19], [-2.4, 2.4, 24.59], [0.0, 0.0, 24.59], [-7.21, 2.4, 24.59], [-4.81, 0.0, 24.59], [-9.62, 2.41, 26.9], [-2.41, 0.0, 27.01], [-2.41, 2.41, 27.02], [-4.8, 2.41, 27.11], [-7.2, 4.81, 26.99], [-7.2, 2.41, 26.98], [-2.13, 2.41, 29.44], [-0.03, 4.81, 29.21], [-7.48, 2.41, 29.41], [-4.78, 4.81, 29.52], [-4.98, 2.41, 31.59], [-7.59, 4.81, 31.57], [-7.14, 2.41, 31.74], [-2.53, 2.41, 52.51], [-2.53, 0.01, 51.71], [-2.53, 2.41, 51.0], [-2.53, 0.01, 49.09], [-2.54, 2.42, 48.33], [-2.53, 0.01, 47.59], [-2.53, 2.42, 45.69], [-2.53, 0.01, 44.94], [-2.53, 2.42, 44.19], [-2.53, 0.01, 42.29], [-2.53, 2.42, 41.54], [-2.53, 0.01, 40.78], [-2.53, 2.42, 38.89], [-2.53, 0.01, 38.16], [-2.55, 2.42, 37.4], [-2.55, 0.01, 35.59], [-2.5, 2.42, 34.86], [-2.57, 0.01, 34.07], [-7.34, 2.41, 52.51], [-7.34, 0.01, 51.71], [-7.34, 2.41, 51.0], [-7.34, 0.01, 49.09], [-7.34, 2.42, 48.33], [-7.34, 0.01, 47.59], [-7.34, 2.42, 45.69], [-7.34, 0.01, 44.94], [-7.34, 2.42, 44.19], [-7.34, 0.01, 42.29], [-7.34, 2.42, 41.54], [-7.34, 0.01, 40.78], [-7.34, 2.42, 38.89], [-7.35, 0.01, 38.12], [-7.32, 2.42, 37.39], [-7.36, 0.01, 35.34], [-7.38, 2.41, 34.32], [-7.33, 0.01, 33.83], [-4.93, 0.01, 52.51], [-4.93, 2.41, 51.71], [-4.93, 0.01, 51.0], [-4.94, 2.42, 49.09], [-4.94, 0.01, 48.33], [-4.94, 2.42, 47.59], [-4.93, 0.01, 45.69], [-4.93, 2.42, 44.94], [-4.94, 0.01, 44.19], [-4.93, 2.42, 42.29], [-4.93, 0.01, 41.54], [-4.94, 2.42, 40.78], [-4.93, 0.01, 38.89], [-4.95, 2.42, 38.18], [-4.94, 0.01, 37.4], [-5.01, 2.41, 35.38], [-4.93, 0.01, 34.87], [-4.83, 2.42, 33.89], [-0.12, 0.01, 52.51], [-0.12, 2.41, 51.71], [-0.12, 0.01, 51.0], [-0.13, 2.42, 49.09], [-0.13, 0.01, 48.33], [-0.13, 2.42, 47.59], [-0.13, 0.01, 45.69], [-0.13, 2.42, 44.94], [-0.13, 0.01, 44.19], [-0.13, 2.42, 42.29], [-0.13, 0.01, 41.54], [-0.13, 2.42, 40.78], [-0.13, 0.01, 38.89], [-0.11, 2.42, 38.11], [-0.13, 0.01, 37.4], [-0.06, 2.42, 35.49], [-0.17, 0.01, 34.82], [-0.2, 2.42, 33.99]], "largest_force_eV_per_A": 0.029}, "notes_on_the_results": {"warnings": ["Ca₃SnO's bare levels, and so the dipole, are those of its partly filled plane, and may be far from a real surface's. So may the line-up, where the crystals hardly bond.", "r²SCAN all but closes Ca₃SnO's gap, so its edges are less sure.", "In the slab of SrO₂, the elements' potentials have shifted from the bulk's by amounts that differ by 0.51 eV, and their mean places its edges.", "In r²SCAN's narrower gaps the two crystals' bands overlap, so charge that passes between them may make the offsets too small."]}, "run_times": ["structure search with the learned potential PET-MAD and D3 (122 atoms): 265 s on 16 vCPUs (AMD EPYC).", "r²SCAN+rVV10 potentials and edges of a bulk crystal in our DFT code, 2 runs (3 to 5 atoms): 4 to 7 s each on 16 vCPUs (AMD EPYC, Intel Xeon).", "HSE06 band edges of a bulk crystal in our DFT code, 2 runs (3 to 5 atoms): 8 s each on 16 vCPUs (AMD EPYC, Intel Xeon).", "r²SCAN+rVV10 relaxation of a slab in our DFT code, 3 runs (50 to 122 atoms): 48 to 553 s each on 16 vCPUs (AMD EPYC, Intel Xeon).", "r²SCAN+rVV10 single point of a slab in our DFT code, 3 runs (50 to 122 atoms): 33 to 193 s each on 16 vCPUs (AMD EPYC, Intel Xeon)."]}